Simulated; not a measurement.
{"series": "Local modes of Sr_Hf–H_i in polar orthorhombic HfO₂, by charge", "what_changes": "the charge", "about": "These values are gathered from the members' own records, and the series may have further members that aren't given here. A pair of members is compared in the methods that have both. The methods disagree on it if two put it in opposite orders, each by more than any stated margin, and it's otherwise too close to tell if one is within that margin. Signs are counted likewise. A percentage is null where the mean size is within the margin. Agreement between methods doesn't show that they're right.", "quantities": [{"quantity": "the harmonic wavenumber of the highest local vibrational mode of the defect's light atoms and their neighbours, in cm⁻¹", "methods_and_checks": ["Plane-wave PAW DFT in VASP, by finite displacements, in cells of 64 to 224 sites. Each method relaxes the defect itself, on one fixed lattice. A mode counts as local only outside the host's phonon bands, so a defect with none may still vibrate faster than one whose mode lies in a gap between them. Another method's value is for the mode that is highest in r²SCAN, though it may not be that method's own highest. It's r²SCAN's value times their ratio, which may be from a smaller cell or fewer k-points. A small v is a vacancy. For modes of H, r²SCAN passed a check against 43 measured lines, mostly stretches, in Si, Ge, III–V and II–VI compounds and oxides. Taking the anharmonic fundamental where one is given, it was 3.3% off on average and 12% at worst, and its changes between defects in one host were 15% off, with the right sign in all 61 that were over 3%. Ten of those stretches have only a harmonic value, which was 5% too high on average. With the same anharmonic shifts, HSE06 was about 4% off (mostly too high), PBEsol 6% (mostly too low) and RPBE 3%."], "members": [{"member": "-3", "note": "In r²SCAN it lies 89% above the host's phonon bands. The light atom with the largest share is H (98%), which is nearest to Hf at 2.01 Å and Hf at 2.03 Å.", "r²SCAN": 1486.0, "HSE06": 1471.0, "PBEsol": 1425.0, "RPBE": 1475.0}, {"member": "-1", "note": "In r²SCAN it lies 356% above the host's phonon bands. The light atom with the largest share is H (94%), which is nearest to O at 0.97 Å and Sr at 2.41 Å. Its form may be metastable in r²SCAN.", "r²SCAN": 3586.0, "HSE06": 3664.0, "PBEsol": 3383.0, "RPBE": 3486.0}], "agreement": {"margin": 10.0, "all methods": {"on_each_member's_sign": {"agree": 2, "disagree": 0}, "on_each_pair's_order": {"agree": 1, "disagree": 0}}, "HSE06 against r²SCAN": {"on_each_member's_sign": {"agree": 2, "disagree": 0}, "on_each_pair's_order": {"agree": 1, "disagree": 0}, "mean_difference": 31.5, "mean_absolute_difference_as_percent_of_the_mean_size": 1.8, "mean_absolute_difference_in_changes_between_members_as_percent_of_their_mean_size": 4.4}, "PBEsol against r²SCAN": {"on_each_member's_sign": {"agree": 2, "disagree": 0}, "on_each_pair's_order": {"agree": 1, "disagree": 0}, "mean_difference": -132.0, "mean_absolute_difference_as_percent_of_the_mean_size": 5.2, "mean_absolute_difference_in_changes_between_members_as_percent_of_their_mean_size": 6.8}, "RPBE against r²SCAN": {"on_each_member's_sign": {"agree": 2, "disagree": 0}, "on_each_pair's_order": {"agree": 1, "disagree": 0}, "mean_difference": -55.5, "mean_absolute_difference_as_percent_of_the_mean_size": 2.2, "mean_absolute_difference_in_changes_between_members_as_percent_of_their_mean_size": 4.2}}}]}